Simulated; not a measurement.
{"material": "F-43m GaP(110) on F-43m AlSb(110)", "family": "junctions of semiconductors and insulators", "design": {"substrate": "AlSb", "film": "GaP", "fit": 1}, "method": "One abrupt interface between two stoichiometric slabs in vacuum, at 0 K, with the film strained to the substrate. Each crystal was relaxed beforehand in r²SCAN+rVV10 in VASP. The learned potential PET-MAD ranked its faces and endings, and with D3 chose the arrangement, and but for a ferromagnet set the film's thinning and inner displacements and each slab's far face, which DFT holds as they are. r²SCAN+rVV10 in our DFT code (PAW, 480 eV, dipole correction) relaxed up to 6 Å on each side of the interface, and the same atoms of each slab alone, for up to three pairs of endings. The values are those of the pair with the highest work of separation less what its two cuts cost in the potential. Band edges are those of the unstrained bulk crystals in HSE06, plus any spin–orbit shift from r²SCAN in VASP, lined up by the atoms' potentials in each slab's middle, and followed to the interface along any field there.", "check_against_measurements": {"summary": "The valence offsets were compared with published measurements on 103 pairs, whatever face was measured, and the conduction offsets on 40, many of them derived from measured gaps. They were 0.91 and 0.93 eV off (root mean square). Half of the valence offsets were within 0.38 eV, but 19 missed by over 1 eV, and the worst by 3.9 eV. Sorted afterwards, those with a face that is said to be made neutral by a partly filled plane, or with a warning of a field, did no better than predicting no change, and those with a gap of over 6 eV were about 1.2 eV off. The work and the dipole are unchecked. About a fifth of the library was added after this comparison: most of its magnets, ordered alloys and semimetals, every crystal of over 24 atoms, and those with Pr, Nd or a noble gas.", "properties": {"valence offset": {"bar": "missed, with a mean error in a change of 0.92 eV, against a bar of 0.35 and 1.76 for predicting no change", "least_change_taken_as_resolved": "0.95 eV"}, "conduction offset": {"bar": "missed, with a mean error in a change of 0.70 eV, against a bar of 0.35 and 1.42 for predicting no change", "least_change_taken_as_resolved": "0.95 eV"}}}, "known_limit": "Our DFT code often warns that a k-mesh, which is shifted off Γ, lacks the crystal's symmetry. For 107 bulk crystals with that warning, the HSE06 gaps were within 0.1 eV of VASP's. Its effect on the slabs is untested.", "warnings": ["Nothing tests whether the two crystals would react, or whether this interface could be grown. Other faces, endings or oxygen contents can give very different values."], "substrate": {"formula": "AlSb", "space_group": "F-43m", "lattice_lengths_A": [6.165, 6.165, 6.165], "face": "(110)", "cells_in_the_ending": 1, "outer_planes_before_relaxing": "AlSb, AlSb at 2.2 Å", "hse06_gap_eV": 1.55, "spin_orbit_coupling_included": true, "bare_ionisation_energy_eV": 5.07, "bare_electron_affinity_eV": 3.51}, "film": {"formula": "GaP", "space_group": "F-43m", "lattice_lengths_A": [5.434, 5.434, 5.434], "face": "(110)", "cells_in_the_ending": 1, "outer_planes_before_relaxing": "GaP, GaP at 1.9 Å", "hse06_gap_eV": 2.21, "spin_orbit_coupling_included": true, "bare_ionisation_energy_eV": 5.69, "bare_electron_affinity_eV": 3.48}, "fit": "4 cells of GaP(110) on 3 of AlSb(110), with [1-10] along [1-1-2], in 80.6 Å² and 146 atoms; the film is strained by −1.8% and −1.8% in the plane and +1.1% along its normal", "values": {"valence_offset_eV": -0.5, "conduction_offset_eV": 0.16, "work_of_separation_J_per_m2": 0.86, "shortest_distance_across_A": 2.39, "interface_dipole_eV": 0.12, "alignment": "straddling (type I), with the lower conduction edge in AlSb and the higher valence edge in AlSb"}, "standard_errors": {}, "definitions": {"valence_offset_eV": "The film's valence edge less the substrate's.", "conduction_offset_eV": "The film's conduction edge less the substrate's.", "work_of_separation_J_per_m2": "The energy to part the interface into two relaxed slabs, with the film still strained.", "shortest_distance_across_A": "The shortest distance between an atom of the substrate and one of the film.", "interface_dipole_eV": "How far joining raises the film's levels against the substrate's, from where a common vacuum level puts them."}, "search": ["the learned potential PET-MAD, with D3's dispersion, relaxed 32 placings, and has a work of separation of 0.85 J/m² for this one", "AlSb ends, before relaxing and in one cell of its face, in AlSb, AlSb at 2.2 Å", "GaP ends, before relaxing and in one cell of its face, in GaP, GaP at 1.9 Å"], "other_endings": [], "bonding": "shortest distance across 2.39 Å (P–Al, the film's atom first); contacts within 1.17 times their covalent radii and 0.7 Å of both atoms' shortest: P–Al 3.7 per nm² at 2.39–2.61 Å, Ga–Al 2.5 per nm² at 2.49–2.80 Å, P–Sb 1.2 per nm² at 2.54 Å, Ga–Sb 2.5 per nm² at 2.65 Å", "structure": {"cell_A": [[4.359, 6.165, 0.0], [-8.719, 6.165, 0.0], [0.0, 0.0, 56.0]], "symbols": "Al Sb Al Sb Al Sb Al Sb Al Sb Al Sb Al Sb Al Sb Al Sb Al Sb Al Sb Al Sb Al Sb Al Sb Al Sb Al Sb Al Sb Al Sb Al Sb Al Sb Al Sb Al Sb Al Sb Al Sb Al Sb Al Sb Al Sb Al Sb Al Sb Al Sb Al Sb Al Sb Al Sb Ga P Ga P Ga P Ga P Ga P Ga P Ga P Ga P Ga P Ga P Ga P Ga P Ga P Ga P Ga P Ga P Ga P Ga P Ga P Ga P Ga P Ga P Ga P Ga P Ga P Ga P Ga P Ga P Ga P Ga P Ga P Ga P Ga P Ga P Ga P Ga P Ga P Ga P Ga P Ga P", "substrate_atoms": 66, "positions_from_the_learned_potential_A": [[-4.37, 6.65, 7.87], [-2.18, 7.9, 7.06], [-2.18, 9.22, 9.39], [-4.36, 10.77, 9.53], [-4.36, 6.19, 11.69], [-2.18, 7.74, 11.64], [-2.18, 9.25, 13.84], [-4.36, 10.79, 13.84], [-4.36, 6.17, 16.02], [-2.18, 7.71, 16.02], [-2.18, 9.25, 18.2], [-4.36, 10.79, 18.2], [-4.36, 6.17, 20.38], [-2.18, 7.71, 20.38], [-2.18, 9.25, 22.56], [-4.36, 10.79, 22.56], [-4.34, 6.21, 24.7], [-2.18, 7.76, 24.8], [-2.25, 9.5, 26.88], [-4.44, 10.99, 27.13], [-4.13, 6.01, 29.08], [-2.12, 7.7, 28.81], [-0.01, 0.49, 7.87], [-6.54, 7.9, 7.06], [-6.54, 9.22, 9.39], [0.0, 4.61, 9.53], [-0.0, 0.02, 11.69], [-6.54, 7.74, 11.64], [-6.54, 9.25, 13.84], [0.0, 4.62, 13.84], [0.0, 0.0, 16.02], [-6.54, 7.71, 16.02], [-6.54, 9.25, 18.2], [0.0, 4.62, 18.2], [-8.72, 6.17, 20.38], [-6.54, 7.71, 20.38], [2.18, 3.08, 22.56], [0.0, 4.62, 22.56], [-4.36, 12.29, 24.79], [-6.53, 7.69, 24.7], [-6.39, 9.2, 26.87], [0.03, 4.4, 26.81], [-0.23, 0.44, 29.4], [-6.3, 7.45, 28.88], [-0.01, 6.65, 7.87], [-2.18, 1.73, 7.06], [-2.18, 3.06, 9.39], [-4.36, 4.61, 9.53], [-0.0, 6.19, 11.69], [-2.18, 1.57, 11.64], [-2.18, 3.08, 13.84], [-4.36, 4.62, 13.84], [0.0, 6.17, 16.02], [-2.18, 1.54, 16.02], [-2.18, 3.08, 18.2], [-4.36, 4.62, 18.2], [0.0, 6.17, 20.38], [-2.18, 1.54, 20.38], [-2.18, 3.08, 22.56], [-4.36, 4.62, 22.56], [-0.04, 6.12, 24.76], [2.16, 7.62, 24.66], [-2.23, 3.01, 26.77], [-4.3, 4.63, 26.83], [-0.1, 5.9, 28.95], [1.82, 7.74, 28.95], [1.56, 5.89, 48.32], [-0.47, 5.01, 48.94], [-1.39, 5.67, 46.85], [2.95, 4.91, 46.75], [1.86, 5.68, 44.81], [-0.34, 4.92, 44.85], [-1.4, 5.67, 42.89], [2.95, 4.91, 42.89], [1.87, 5.67, 40.95], [-0.32, 4.91, 40.95], [-1.4, 5.67, 39.01], [2.95, 4.91, 39.01], [1.87, 5.67, 37.06], [-0.32, 4.91, 37.06], [-1.37, 5.68, 35.14], [2.95, 4.92, 35.09], [1.9, 5.69, 33.1], [-0.29, 4.91, 33.22], [-1.16, 5.56, 31.16], [3.01, 4.95, 31.08], [-2.8, 8.97, 48.32], [-4.82, 8.09, 48.94], [-5.75, 8.75, 46.85], [-1.41, 8.0, 46.75], [-2.5, 8.76, 44.81], [-4.7, 8.01, 44.85], [-5.76, 8.75, 42.89], [-1.41, 7.99, 42.89], [-2.49, 8.75, 40.95], [-4.68, 7.99, 40.95], [-5.76, 8.75, 39.01], [-1.41, 7.99, 39.01], [-2.49, 8.75, 37.06], [-4.68, 7.99, 37.06], [-5.74, 8.75, 35.1], [-1.47, 7.99, 35.1], [-2.55, 8.71, 33.12], [-4.76, 8.01, 33.07], [-5.98, 8.75, 31.15], [-1.38, 7.97, 31.24], [-0.62, 2.81, 48.32], [-2.65, 1.93, 48.94], [-3.57, 2.59, 46.85], [0.77, 1.83, 46.75], [-0.32, 2.6, 44.81], [-2.52, 1.84, 44.85], [-3.58, 2.59, 42.89], [0.77, 1.83, 42.89], [-0.31, 2.59, 40.95], [-2.5, 1.83, 40.95], [-3.58, 2.59, 39.01], [0.77, 1.83, 39.01], [-0.31, 2.59, 37.06], [-2.5, 1.83, 37.06], [-3.63, 2.59, 35.14], [0.77, 1.82, 35.16], [-0.44, 2.61, 33.34], [-2.61, 1.85, 33.18], [-3.55, 2.65, 31.15], [0.5, 1.87, 31.4], [-4.98, 5.89, 48.32], [-7.0, 5.01, 48.94], [-7.93, 5.67, 46.85], [-3.59, 4.91, 46.75], [-4.68, 5.68, 44.81], [-6.88, 4.92, 44.85], [-7.94, 5.67, 42.89], [-3.59, 4.91, 42.89], [-4.67, 5.67, 40.95], [-6.86, 4.91, 40.95], [-7.94, 5.67, 39.01], [-3.59, 4.91, 39.01], [-4.67, 5.67, 37.06], [-6.86, 4.91, 37.06], [-7.93, 5.67, 35.19], [-3.57, 4.92, 35.12], [-4.54, 5.7, 33.13], [-6.7, 4.84, 33.35], [-8.12, 5.8, 31.93], [-3.5, 4.98, 31.14]], "relaxed_positions_A": [[-4.37, 6.65, 7.87], [-2.18, 7.9, 7.06], [-2.18, 9.22, 9.39], [-4.36, 10.77, 9.53], [-4.36, 6.19, 11.69], [-2.18, 7.74, 11.64], [-2.18, 9.25, 13.84], [-4.36, 10.79, 13.84], [-4.36, 6.17, 16.02], [-2.18, 7.71, 16.02], [-2.18, 9.25, 18.2], [-4.36, 10.79, 18.2], [-4.36, 6.17, 20.38], [-2.18, 7.71, 20.38], [-2.18, 9.25, 22.56], [-4.36, 10.79, 22.56], [-4.34, 6.22, 24.7], [-2.17, 7.77, 24.8], [-2.25, 9.51, 26.87], [-4.44, 10.99, 27.12], [-4.15, 6.0, 29.09], [-2.14, 7.72, 28.83], [-0.01, 0.49, 7.87], [-6.54, 7.9, 7.06], [-6.54, 9.22, 9.39], [0.0, 4.61, 9.53], [-0.0, 0.02, 11.69], [-6.54, 7.74, 11.64], [-6.54, 9.25, 13.84], [0.0, 4.62, 13.84], [0.0, 0.0, 16.02], [-6.54, 7.71, 16.02], [-6.54, 9.25, 18.2], [0.0, 4.62, 18.2], [-8.72, 6.17, 20.38], [-6.54, 7.71, 20.38], [2.18, 3.08, 22.56], [0.0, 4.62, 22.56], [-4.37, 12.3, 24.78], [-6.54, 7.68, 24.69], [-6.4, 9.2, 26.85], [0.02, 4.4, 26.81], [-0.22, 0.43, 29.39], [-6.31, 7.46, 28.89], [-0.01, 6.65, 7.87], [-2.18, 1.73, 7.06], [-2.18, 3.06, 9.39], [-4.36, 4.61, 9.53], [-0.0, 6.19, 11.69], [-2.18, 1.57, 11.64], [-2.18, 3.08, 13.84], [-4.36, 4.62, 13.84], [0.0, 6.17, 16.02], [-2.18, 1.54, 16.02], [-2.18, 3.08, 18.2], [-4.36, 4.62, 18.2], [0.0, 6.17, 20.38], [-2.18, 1.54, 20.38], [-2.18, 3.08, 22.56], [-4.36, 4.62, 22.56], [-0.03, 6.12, 24.76], [2.16, 7.62, 24.66], [-2.25, 3.01, 26.77], [-4.3, 4.64, 26.82], [-0.11, 5.91, 28.95], [1.83, 7.74, 28.96], [1.57, 5.89, 48.35], [-0.46, 5.01, 48.97], [-1.39, 5.67, 46.88], [2.95, 4.91, 46.78], [1.86, 5.68, 44.84], [-0.34, 4.93, 44.88], [-1.39, 5.67, 42.93], [2.95, 4.91, 42.93], [1.88, 5.67, 40.98], [-0.32, 4.91, 40.98], [-1.39, 5.67, 39.04], [2.95, 4.91, 39.04], [1.88, 5.67, 37.1], [-0.32, 4.91, 37.1], [-1.36, 5.68, 35.16], [2.96, 4.93, 35.11], [1.91, 5.69, 33.12], [-0.28, 4.9, 33.24], [-1.16, 5.55, 31.18], [3.02, 4.95, 31.08], [-2.79, 8.97, 48.35], [-4.82, 8.1, 48.97], [-5.75, 8.75, 46.88], [-1.41, 8.0, 46.78], [-2.5, 8.76, 44.84], [-4.7, 8.01, 44.88], [-5.75, 8.75, 42.93], [-1.41, 7.99, 42.93], [-2.48, 8.75, 40.98], [-4.68, 7.99, 40.98], [-5.75, 8.75, 39.04], [-1.41, 7.99, 39.04], [-2.48, 8.75, 37.1], [-4.68, 7.99, 37.1], [-5.74, 8.76, 35.12], [-1.47, 7.99, 35.13], [-2.54, 8.71, 33.14], [-4.75, 8.02, 33.1], [-5.98, 8.76, 31.18], [-1.38, 7.96, 31.24], [-0.61, 2.81, 48.35], [-2.64, 1.93, 48.97], [-3.57, 2.59, 46.88], [0.77, 1.83, 46.78], [-0.32, 2.6, 44.84], [-2.52, 1.84, 44.88], [-3.57, 2.59, 42.93], [0.77, 1.83, 42.93], [-0.3, 2.59, 40.98], [-2.5, 1.83, 40.98], [-3.57, 2.59, 39.04], [0.77, 1.83, 39.04], [-0.3, 2.59, 37.1], [-2.5, 1.83, 37.1], [-3.63, 2.59, 35.16], [0.77, 1.83, 35.19], [-0.44, 2.6, 33.36], [-2.62, 1.85, 33.2], [-3.54, 2.65, 31.16], [0.5, 1.88, 31.4], [-4.97, 5.89, 48.35], [-7.0, 5.01, 48.97], [-7.93, 5.67, 46.88], [-3.59, 4.91, 46.78], [-4.68, 5.68, 44.84], [-6.88, 4.93, 44.88], [-7.93, 5.67, 42.93], [-3.59, 4.91, 42.93], [-4.66, 5.67, 40.98], [-6.86, 4.91, 40.98], [-7.93, 5.67, 39.04], [-3.59, 4.91, 39.04], [-4.66, 5.67, 37.1], [-6.86, 4.91, 37.1], [-7.93, 5.67, 35.21], [-3.56, 4.92, 35.14], [-4.53, 5.71, 33.14], [-6.7, 4.84, 33.36], [-8.13, 5.82, 31.96], [-3.49, 4.98, 31.15]], "largest_force_eV_per_A": 0.023}, "run_times": ["structure search with the learned potential PET-MAD and D3 (146 atoms): 175 s on 16 vCPUs (AMD EPYC).", "r²SCAN+rVV10 potentials and edges of a bulk crystal in our DFT code, 2 runs (2 atoms): 3 to 8 s each on 16 vCPUs (AMD EPYC).", "HSE06 band edges of a bulk crystal in our DFT code, 2 runs (2 atoms): 8 to 15 s each on 16 vCPUs (AMD EPYC, Intel Xeon).", "r²SCAN+rVV10 relaxation of a slab in our DFT code, 3 runs (66 to 146 atoms): 24 to 177 s each on 16 vCPUs (AMD EPYC, Intel Xeon).", "r²SCAN+rVV10 single point of a slab in our DFT code, 3 runs (66 to 146 atoms): 29 to 157 s each on 16 vCPUs (AMD EPYC, Intel Xeon)."]}